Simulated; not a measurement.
{"title": "A molecule breaks one of a surface atom's bonds (the etchant: HF; the proton's relay: HF; the surface: amorphous Si₂N₂O with 1.7 NH₂, 3.4 OH and 3.4 NH per nm²; the site: 2; the bond: to *O (a back bond); the atom's end groups: F₃; the atom's bonds to the solid: 1; the earlier steps: 2 × HF)", "sort": "a molecule breaks one of a surface atom's bonds", "series": [{"series": "A molecule breaks one of a surface atom's bonds (the etchant: HF; the surface: amorphous Si₂N₂O with 1.7 NH₂, 3.4 OH and 3.4 NH per nm²; the site: 2; the bond: to *O (a back bond); the atom's end groups: F₃; the atom's bonds to the solid: 1; the earlier steps: 2 × HF)", "what_changes": "the proton's relay", "here": "HF"}, {"series": "A molecule breaks one of a surface atom's bonds (the etchant: HF; the proton's relay: HF; the atom's end groups: F₃; the atom's bonds to the solid: 1; the earlier steps: 2 × HF; the kind of bond: one to the solid)", "what_changes": "the surface and its site", "here": "amorphous Si₂N₂O with 1.7 NH₂, 3.4 OH and 3.4 NH per nm²; site 2; (*O)SiF₃; bond to *O (a back bond)"}, {"series": "A molecule breaks one of a surface atom's bonds (the etchant: HF; the proton's relay: HF; the surface: amorphous Si₂N₂O with 1.7 NH₂, 3.4 OH and 3.4 NH per nm²; the site: 2; the atom's end groups at first: F; the kind of bond: one to the solid; the earlier steps' gas: HF)", "what_changes": "the number of earlier steps on that atom, and where an atom has unlike bonds the one that breaks", "here": "2, (*O)SiF₃, bond to *O (a back bond)"}], "method": "The structures were to be converged with r²SCAN+rVV10 on a slab, in VASP 6.6.1, after any search for them with a learned potential.", "no_result": "An earlier step's product didn't relax, or didn't hold together, in DFT. ", "run_times": ["r²SCAN+rVV10 relaxation in VASP, with the learned potential PET-MAD choosing the steps (113 atoms): 473 s on 16 vCPUs (AMD EPYC).", "r²SCAN+rVV10 single point in VASP, after a rough start in RPBE, 3 runs (113 to 115 atoms): 223 to 973 s each on 32 vCPUs (AMD EPYC, Intel Xeon).", "search for the lowest product with the learned potential PET-MAD and D3(BJ) (115 atoms): 600 s on 16 vCPUs (AMD EPYC).", "r²SCAN+rVV10 relaxation in VASP, with the learned potential PET-MAD choosing the steps, 2 runs (113 to 115 atoms): 249 to 368 s each on 32 vCPUs (AMD EPYC).", "r²SCAN+rVV10 relaxation of a molecule in VASP, with the learned potential PET-MAD choosing the steps (2 atoms): 112 s on 8 vCPUs (AMD EPYC).", "r²SCAN+rVV10 single point of a molecule in VASP, after a rough start in RPBE (2 atoms): 94 s on 8 vCPUs (AMD EPYC)."]}